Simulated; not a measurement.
{"reaction": "Mo(N(CH3)2)4 + SiH3OH → Mo(N(CH3)2)3(OSiH3) + HN(CH3)2", "site": "SiH3OH stands for a lone silanol, in its smallest model. The surface is silica.", "what": "Exchange. It breaks Mo–N and H–O, and makes Mo–O and H–N.", "about": "In area-selective deposition, unwanted growth often starts at a few sites or flaws of the surface that should stay bare. This is one first reaction at such a site, of a precursor, a fragment of one, an inhibitor, a co-reactant or a by-product. The second reactant is a small molecule that stands for one site of a surface, and its other groups only cap the bonds that would go on into the solid. It's free in the gas, so it lacks the solid's stiffness, crowding and neighbouring sites, and a cap that bends round and binds can set a value or a trend. Each molecule is taken as a monomer, though some dimerise, as many of Al's do. The entropies and rates are those of two free molecules, so they don't give a chance of sticking to a surface. The reaction was listed by rule, so the same pair may react faster in another way, and its molecules may never have been made. A complex may be held by a cap, and needn't be the lowest. Formulas show which atoms were joined at the start, and no multiple bonds.", "method": {"program": "PySCF 2.15.1, in Gaussian basis sets with density fitting. Elements beyond Kr have scalar-relativistic core potentials, and lighter ones no relativity.", "search": "The learned potential OrbMol-v2 searched each molecule's shapes, conformers and spins. It sought the path from random guesses with the bonds half made, and by drawing the free molecules together, and followed each saddle down on both sides. Isomers of one complex are taken to interconvert freely.", "structures": "The lowest few forms of each molecule and the lowest path's saddles were relaxed in ωB97X-D3(BJ), in def2-TZVP with def2-SVP on C and H. So were that path's intermediates, and the reactants' complex and the deepest one where the potential binds them by over 34 kJ/mol, in one whole spin. That functional also gave the harmonic vibrations (by finite differences), the dipoles, the Mayer bond orders and the Hirshfeld charges, whose free atoms are spherical, spin-restricted Hartree–Fock ones.", "energies": "Single points on those structures in def2-TZVPD, with no counterpoise correction. ωB97M-V is the main method, and each molecule has the spin that is lowest in it. Open shells are unrestricted, and so is a singlet saddle, pair's complex or molecule with a partly filled d shell, where ωB97X-D3(BJ) finds that lower. Those states were tested for stability only in that functional, from which the others start. The d⁰ molecules of Cr, Ru and Os were tested too, unless a doubt says otherwise, but are taken as open shells only where all four functionals prefer that by 8 kJ/mol or more, since exact exchange favours it. Other singlet molecules are restricted and untested. r²SCAN has no exact exchange, and usually puts barriers too low. Spin–orbit coupling is left out, but for the levels of free O, OH and halogen atoms, which are from separate first-order PBE0 runs in our DFT code.", "thermal_terms": "Ideal gases at 1 bar, of rigid rotors with unscaled harmonic vibrations, each in one conformer. The entropy of modes under about 100 cm⁻¹ is damped by Grimme's formula. All the methods share these terms.", "rates": "Transition-state theory from the free reactants over each saddle, with Eckart's tunnelling. That is in series with their meeting, as hard spheres 5 Å across, and with the products' parting, by detailed balance with such a meeting (or for a single product, with its falling apart at kT/h). They're forward rates, in the limit of high pressure, with any complex in a steady state. An error of 10 kJ/mol changes one eightfold at 300 °C. The shared entropies' error can be tenfold too, and isn't in the spread."}, "known_errors": ["Against measurements on small molecules, ωB97M-V missed three of our five marks. Its reaction enthalpies are off by 7 kJ/mol on average (8%) in 27 cases with no transition metal, which passed, and by 20 (24%) in 14 with one, which missed. Its 16 rates of abstraction are off threefold on average, which passed. Its 12 other rates are off twentyfold, and their changes between like cases by 106%, which missed. The worst are its only two of transition metals: Ti(NMe2)4 with NH3 is ten million times too slow, for no known reason, and Fe(CO)4 with H2, which changes spin, 20,000 times too fast. Its 20 activation energies are off by 7 kJ/mol (42%), which missed. In that order CCSD(T), which lacks that Ti case, is off by 6%, 16%, elevenfold, eightfold and 21%. Four more cases have no calculated rate. Nearly all the rates are of silanes and germanes, and none is of Mo, W, Ru, Rh or Ir, nor of an exchange between centres, a silylation, an addition to an oxo or a transfer of O.", "In 47 random cases with a rate, most of them small, a separate search from other random starts gave one over ten times higher in 1 (2%), by 300,000 times, and over ten times lower in 2.", "DFT refines only the potential's lowest saddle for a stage, unless that fails. ", "No site's model was checked against a measurement on a surface. So a small difference between two sites may be chance."], "molecules": {"Mo(N(CH3)2)4": {"spin": "singlet", "reacting_bonds": ["Mo–N 1.93 Å, order 0.96"], "charges_e": ["Mo +0.64"], "dipole_D": 0.0, "symmetry_number": 4}, "SiH3OH": {"spin": "singlet", "reacting_bonds": ["H–O 0.96 Å, order 0.94"], "dipole_D": 1.35, "symmetry_number": 1}, "Mo(N(CH3)2)3(OSiH3)": {"spin": "singlet", "other_spins_over_it_kJ_mol": {"triplet": {"ωB97M-V": 27.2, "PW6B95-D3(BJ)": 28.5, "PBE0-D3(BJ)": 18.3, "r²SCAN-D4": 10.9}}, "reacting_bonds": ["Mo–O 1.92 Å, order 0.75"], "charges_e": ["Mo +0.69"], "dipole_D": 2.41, "symmetry_number": 1}, "HN(CH3)2": {"spin": "singlet", "reacting_bonds": ["H–N 1.01 Å, order 0.98"], "dipole_D": 1.07, "symmetry_number": 1}}, "reaction_enthalpy_at_298_K_kJ_mol": {"ωB97M-V": -29.6, "PW6B95-D3(BJ)": -31.0, "PBE0-D3(BJ)": -23.6, "r²SCAN-D4": -26.3, "range": "7.4 kJ/mol, 27% of their mean size", "signs": "agree"}, "of_which_zero_point_kJ_mol": 6.8, "reaction_entropy_at_298_K_J_mol_K": 20.1, "ωB97M-V_reaction_free_energy_at_1_bar_kJ_mol": {"100 °C": -37.1, "200 °C": -38.9, "300 °C": -40.6, "400 °C": -42.2}, "paths": [{"whole_spin": "singlet", "tries": 224, "path": "The lowest found. A lower one may exist.", "stages": [{"saddle_between": "the reactants' complex and the products' complex, by descents on the potential, whose saddle is like this one", "imaginary_mode_cm-1": "350i", "enthalpy_over_the_free_reactants_at_298_K_kJ_mol": {"ωB97M-V": -16.8, "PW6B95-D3(BJ)": -14.7, "PBE0-D3(BJ)": -16.2, "r²SCAN-D4": -21.8, "range": "7.1 kJ/mol, 41% of their mean size", "signs": "agree"}, "of_which_zero_point_kJ_mol": 1.1, "entropy_at_298_K_J_mol_K": -178.8, "parting": ["Mo–N 2.06 Å, order 0.74", "H–O 1.10 Å, order 0.63"], "forming": ["Mo–O 2.47 Å, order 0.27", "H–N 1.40 Å, order 0.27"], "charge_on_the_first_reactants_atoms_e": 0.15, "structure_Å": "Mo 0.00 0.00 0.00; C -0.62 2.49 -1.39; H 0.07 1.96 -2.07; H -0.11 3.42 -1.05; H -1.51 2.80 -1.97; N -0.99 1.64 -0.27; C -1.84 2.36 0.67; H -2.67 2.84 0.12; H -1.29 3.16 1.20; H -2.26 1.68 1.41; C 1.28 -1.62 -2.14; H 1.81 -1.23 -3.04; H 0.92 -2.63 -2.39; H 2.01 -1.70 -1.32; N 0.20 -0.73 -1.76; C -0.82 -0.63 -2.79; H -0.41 -0.20 -3.72; H -1.65 0.01 -2.45; H -1.24 -1.63 -3.05; C 2.33 0.48 1.94; H 2.39 1.53 2.28; H 1.71 -0.08 2.64; H 3.36 0.06 1.98; N 1.81 0.36 0.59; C 2.74 0.94 -0.38; H 2.97 1.99 -0.14; H 3.70 0.38 -0.39; H 2.32 0.90 -1.39; C -0.23 -2.82 0.96; H -0.10 -3.34 -0.01; H -0.72 -3.53 1.66; H 0.77 -2.59 1.36; N -1.00 -1.60 0.83; C -2.34 -1.84 0.31; H -2.92 -2.50 0.98; H -2.89 -0.88 0.22; H -2.31 -2.31 -0.69; O -0.61 0.22 2.38; H -0.94 -0.74 1.94; Si -0.84 0.98 3.79; H -0.29 0.20 4.94; H -0.14 2.29 3.76; H -2.28 1.23 4.07"}], "lowest_complexes_found": [{"what": "the products' complex", "enthalpy_over_the_free_reactants_at_298_K_kJ_mol": {"ωB97M-V": -69.4, "PW6B95-D3(BJ)": -67.3, "PBE0-D3(BJ)": -53.2, "r²SCAN-D4": -57.2, "range": "16.2 kJ/mol, 26% of their mean size", "signs": "agree"}, "entropy_at_298_K_J_mol_K": -188.5, "parting": ["Mo–N 2.46 Å, order 0.25", "H–O 2.66 Å, order 0.00"], "forming": ["Mo–O 1.94 Å, order 0.69", "H–N 1.01 Å, order 0.95"], "charge_on_the_first_reactants_atoms_e": 0.21}, {"what": "the reactants' complex", "enthalpy_over_the_free_reactants_at_298_K_kJ_mol": {"ωB97M-V": -26.0, "PW6B95-D3(BJ)": -26.1, "PBE0-D3(BJ)": -16.0, "r²SCAN-D4": -17.3, "range": "10.1 kJ/mol, 47% of their mean size", "signs": "agree"}, "entropy_at_298_K_J_mol_K": -206.6, "parting": ["Mo–N 1.94 Å, order 0.98", "H–O 0.96 Å, order 0.92"], "forming": ["Mo–O 2.32 Å, order 0.27", "H–N 3.16 Å, order 0.00"], "other_bonds_between_the_two": ["N–Si 2.03 Å, order 0.55"], "charge_on_the_first_reactants_atoms_e": 0.17}]}], "rates": {"°C": [100, 200, 300, 400], "log10_rate_constant_cm3_per_molecule_and_s": {"ωB97M-V": [-13.4, -13.8, -14.0, -14.1], "PW6B95-D3(BJ)": [-13.7, -14.0, -14.2, -14.3], "PBE0-D3(BJ)": [-13.5, -13.9, -14.0, -14.2], "r²SCAN-D4": [-12.7, -13.2, -13.5, -13.7], "range": [1.0, 0.8, 0.7, 0.6]}, "ωB97M-V_log10_chance_per_collision": [-4.0, -4.4, -4.6, -4.8], "ωB97M-V_limited_at_300_°C_by": "a saddle", "ωB97M-V_tunnelling_factor_at_the_highest_saddle": [1.0, 1.0, 1.0, 1.0]}, "doubts": ["Some of these results are doubtful; see the notes after them."], "notes_on_the_results": {"doubts": ["Its highest saddle lies below the free reactants in electronic energy, where transition-state theory overstates the rate. No barrier was sought on the way into the complex before it."]}, "run_times": ["search over shapes, conformers and spins, with the learned potential OrbMol-v2, 2 runs (33 to 37 atoms): 211 to 236 s each on 16 vCPUs (AMD EPYC).", "ωB97X-D3(BJ) relaxations and vibrations, and single points in four functionals, in PySCF, 2 runs (33 to 37 atoms): 7,077 to 9,004 s each on 16 vCPUs (AMD EPYC).", "search over shapes, conformers and spins, with the learned potential OrbMol-v2, 2 runs (6 to 10 atoms): 14 to 25 s each on 4 vCPUs (AMD EPYC).", "ωB97X-D3(BJ) relaxations and vibrations, and single points in four functionals, in PySCF, 2 runs (6 to 10 atoms): 55 to 95 s each on 4 vCPUs (AMD EPYC).", "search for a reaction's path, with the learned potential OrbMol-v2 (43 atoms): 2,743 s on 16 vCPUs (AMD EPYC).", "ωB97X-D3(BJ) saddle search and vibrations, and single points in four functionals, in PySCF (43 atoms): 7,987 s on 32 vCPUs (AMD EPYC).", "ωB97X-D3(BJ) relaxation of a complex, its vibrations, and single points in four functionals, in PySCF, 2 runs (43 atoms): 12,977 to 14,545 s each on 32 vCPUs (AMD EPYC).", "search for a reaction's path, with the learned potential OrbMol-v2 (43 atoms): 1,783 s on 32 vCPUs (AMD EPYC)."]}